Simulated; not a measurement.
{"formula": "K2LaNb6Cl18", "space_group": "R-3", "property": "effective masses", "method": {"name": "r²SCAN without spin–orbit coupling or phonons, as the bare bands' conductivity masses, averaged over each edge's carriers at 300 K", "program": "The DFT code and BoltzTraP2 26.3.1"}, "notes": ["A carrier's mass is the harmonic mean over directions.", "The distance to the next band is the least at one k-point, among the states within 0.1 eV of the edge.", "A density-of-states mass is that of one band with both spins which would hold as many carriers.", "The moments are held in their order, which a real crystal may have lost at 300 K. Another order, even of nearly the same energy, can halve or double a heavy mass.", "Values are capped at 50 mₑ. A heavier mass is only rough, and the interpolation's noise can make it far too light.", "Coordinates of k are in the reciprocal axes of the conventional cell.", "The remaining notes are on the crystal's structure and ground state.", "r²SCAN can choose the wrong magnetic order, or give one to a crystal that really has none."], "caution": "Some of these results are doubtful; see the notes after them.", "values": {"electron_mass_mₑ": 42, "electron_masses_by_direction_mₑ": {"in the ab plane": 30, "along c": "over 50"}, "electron_density_of_states_mass_mₑ": 15, "effective_density_of_conduction_states_at_300_K_per_cm3": 1.4e+21, "conduction_bottom_at": "zone-boundary point k = (0, 0, 1.5)", "distance_to_the_next_conduction_band_of_its_spin_eV": 0.0, "distance_to_the_conduction_bottom_of_the_other_spin_eV": 0.03, "hole_mass_mₑ": 28, "hole_masses_by_direction_mₑ": {"in the ab plane": 19, "along c": "over 50"}, "hole_density_of_states_mass_mₑ": 9.8, "effective_density_of_valence_states_at_300_K_per_cm3": 7.7e+20, "valence_top_at": "near k = (0.67, −0.39, 0.56)", "distance_to_the_next_valence_band_of_its_spin_eV": 0.79, "distance_to_the_valence_top_of_the_other_spin_eV": 0.84}, "structure": {"cell": {"a": 9.442, "c": 25.891}, "sites": [["K", "6c", 0, 0, 0.2799], ["La", "3a", 0, 0, 0], ["Nb", "18f", 0.0351, 0.1956, 0.5438], ["Cl", "18f", 0.0382, 0.2621, 0.9384], ["Cl", "18f", 0.0408, 0.226, 0.3909], ["Cl", "18f", 0.0624, 0.2458, 0.1672]], "relaxed_in": "r²SCAN", "starting_structure": "a guess, made by putting other elements into another crystal's structure, and relaxing or resizing it with learned potentials"}, "ground_state": {"method": "r²SCAN", "program": "dft", "energy_above_hull_meV_per_atom": 12, "magnetic_order": "ferromagnetic", "kind_of_order_is_decided_in_this_method": false}, "notes_on_the_results": {"notes": ["Electrons, whose edge lies at the zone-boundary point k = (0, 0, 1.5): 30.1 mₑ in the ab plane and 220 along c, with a harmonic mean of 42.3. Their density-of-states mass, that of one band with both spins which would hold as many carriers as all their valleys do, is 14.8 mₑ. Two bands of one spin meet at the edge, to within 5 meV. The other spin's edge lies about 0.03 eV higher.", "Holes, whose edge lies at a point near k = (0.67, −0.39, 0.56): 19.3 mₑ in the ab plane and 200 along c, with a harmonic mean of 27.7. Their density-of-states mass, that of one band with both spins which would hold as many carriers as all their valleys do, is 9.79 mₑ. At the edge's own wavevector, the next band of its spin lies 0.93 eV lower. Among the states within 0.1 eV of the edge, that vertical distance falls to about 0.79 eV. The other spin's edge lies about 0.84 eV lower.", "HSE06 puts the valence top at zone-boundary point k = (0, 0.5, 1), so the holes' masses may differ from these.", "The gap of these bands, 0.37 eV, is well under HSE06's, 0.89, so their edges may be other states than the real ones, or have other shapes.", "The remaining notes are on the crystal's structure and ground state.", "In r²SCAN, a gap as narrow as this crystal's is often half the real one, or less."], "on_the_method": {"known_error": "We have no test on magnets or on bands as narrow as its electrons' and holes', whose masses depend strongly on the functional, and whose real carriers often hop as small polarons."}}, "run_times": {"this_property": ["r²SCAN single point with band energies, 5 runs (27 atoms, 4×4×4 k-mesh, spin-polarised): from 22 s (bands at 18 k-points) to 3.5 min (bands at 320 k-points) on 16 vCPUs (Intel Xeon), summing to 8.6 min.", "BoltzTraP2, band interpolation and Boltzmann transport (27 atoms, 16 bands, 95 irreducible k-points): 5 s on 4 vCPUs (AMD EPYC).", "Together these used 2.3 vCPU-hours."]}}